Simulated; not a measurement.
{"formula": "Ba3Pb2TeO9", "space_group": "P-1", "property": "orbital make-up of the electronic states", "method": {"name": "r²SCAN, with Löwdin's projections of the states", "program": "our DFT code", "known_error": "In our tests on 61 crystals, our DFT code and VASP agreed within 0.05 eV on a centre and 1 point on a share nine times in ten, but another choice of orbitals often changes a share by 10 to 60% of itself, and typically moves a centre by 0.1 eV, or by 0.3 for an early metal's d and 0.7 for a metal's p."}, "notes": ["Our DFT code projects the states on free atoms' orbitals, made orthogonal by Löwdin's method, and our own script averages over energy, so counts and shares are approximate.", "A shell's centre is the mean energy of the middle 80% of its filled states, over all its element's atoms, and its marks are the means around their 10% and 90% points. Its count includes its share of the bonds, so a formally empty shell has one too.", "What a shell has below the lowest energy that is counted, as in the 2s bands of N, O and F, is left out, so its count can be short.", "Energies are from the valence-band top, and states are counted down to −12 eV, or −17 for Ba 5p, Pb 6s and Te 5s. A shell may have gaps between its marks, so its centre is a mean and needn't be a level. Weight in a distant band can pull a mark far out, and the centre too.", "The shares of the highest filled and the lowest empty state are means over any states that are degenerate with them. Those within 0.3 eV can differ, since a flatter band nearby can outweigh that state.", "The rest of the states lies in shells that aren't named, such as most elements' outer s, or in no orbital, as between the atoms. Most metals' empty p shells aren't projected on, so their neighbours' counts and shares take in part of that weight.", "The empty d shell of Ba is projected on for the shares, and not for the counts.", "The d shell of Ba is wide enough to take in part of the neighbours' states, so its weight in the filled states can be too high.", "These states are calculated without spin–orbit coupling, which would split Ba 5p, Pb 6p and Te 5p."], "structure": {"cell": {"a": 6.091, "b": 6.101, "c": 13.654, "alpha": 78.14, "beta": 77.02, "gamma": 89.83}, "sites": [["Ba", "2i", 0.0784, 0.5741, 0.837], ["Ba", "2i", 0.2508, 0.7572, 0.4991], ["Ba", "2i", 0.4155, 0.9182, 0.1641], ["Pb", "1a", 0, 0, 0], ["Pb", "1e", 0.5, 0.5, 0], ["Pb", "2i", 0.3337, 0.3379, 0.3328], ["Te", "2i", 0.1675, 0.1599, 0.6708], ["O", "2i", -0.0008, 0.5693, 0.3454], ["O", "2i", 0.0576, 0.1119, 0.8219], ["O", "2i", 0.094, 0.0129, 0.3354], ["O", "2i", 0.2081, 0.2828, -0.0024], ["O", "2i", 0.2748, 0.2035, 0.5231], ["O", "2i", 0.2875, 0.7988, 0.9863], ["O", "2i", 0.3351, 0.8894, 0.6877], ["O", "2i", 0.3939, 0.4423, 0.1592], ["O", "2i", 0.4279, 0.3334, 0.6769]], "relaxed_in": "r²SCAN", "starting_structure": "a guess, made by putting other elements into another crystal's structure, and relaxing or resizing it with learned potentials"}, "values": {"filled_shells": {"Ba 5p": {"electrons_per_atom": 5.9, "centre_eV": -11.7, "lower_mark_eV": -12.0, "upper_mark_eV": -11.1}, "Pb 6s": {"electrons_per_atom": 1.4, "centre_eV": -6.43, "lower_mark_eV": -9.3, "upper_mark_eV": -0.6}, "Pb 6p": {"electrons_per_atom": 0.9, "centre_eV": -4.22, "lower_mark_eV": -8.0, "upper_mark_eV": -2.4}, "Te 5s": {"electrons_per_atom": 0.7, "centre_eV": -9.91, "lower_mark_eV": -11.3, "upper_mark_eV": -7.3}, "Te 5p": {"electrons_per_atom": 1.3, "centre_eV": -5.73, "lower_mark_eV": -7.2, "upper_mark_eV": -4.0}, "O 2p": {"electrons_per_atom": 5.1, "centre_eV": -2.7, "lower_mark_eV": -5.9, "upper_mark_eV": -1.4}}, "shares_within_0.3_eV_of_the_valence_band_top_percent": {"O 2p": 65, "Pb 6s": 27, "Pb 6p": 1, "Te 5p": 1, "Ba 5d": 1, "the rest": 5}, "shares_within_0.3_eV_of_the_conduction_band_bottom_percent": {"O 2p": 50, "Pb 6s": 33, "Pb 6p": 6, "Ba 5d": 1, "Te 5p": 1, "the rest": 9}, "shares_of_the_highest_filled_state_percent": {"O 2p": 67, "Pb 6s": 26, "Pb 6p": 1, "Ba 5d": 1, "the rest": 5}, "shares_of_the_lowest_empty_state_percent": {"O 2p": 51, "Pb 6s": 32, "Pb 6p": 5, "Ba 5d": 1, "Te 5p": 1, "the rest": 9}}, "ground_state": {"method": "r²SCAN", "program": "our DFT code", "energy_above_hull_meV_per_atom": 2, "magnetic_order": "none"}, "notes_on_the_results": {"notes": ["The highest energy at which Ba 5p holds most of the states is −11.45 eV, and the next band begins 0.75 eV above that.", "The remaining notes are on the crystal's structure and ground state.", "At its size, the gap in r²SCAN is typically 20 to 40% too narrow, by our tests, and can be under half the real one."]}, "run_times": {"this_property": ["Our DFT code, r²SCAN single point with density of states, 2 runs (30 atoms, 75 k-points, 500-point k-mesh for the density of states): 3.3 to 4.9 min each on 16 vCPUs (Intel Xeon).", "Of these, the runs added for the analysis of the shells (methods run: r²SCAN) used 53 vCPU-minutes.", "Of these, the runs added for the analysis of the band edges (methods run: r²SCAN) used 78 vCPU-minutes.", "A calculation may also rest on runs that weren't added for it."]}}